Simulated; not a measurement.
{"series": "Interstitials diffusing along the (0001) twin boundary of TaN (WC type)", "what_changes": "the moving element", "about": "These values are gathered from the members' own records, and the series may have further members that aren't given here. A pair of members is compared in the methods that have both. The methods disagree on it if two put it in opposite orders, each by more than any stated margin, and it's otherwise too close to tell if one is within that margin. Signs are counted likewise. A percentage is null where the mean size is within the margin. Agreement between methods doesn't show that they're right.", "quantities": [{"quantity": "migration barrier in the easiest direction, in eV", "methods_and_checks": ["r²SCAN forms and saddles in the DFT code, from a learned potential's search, with the other methods as single points on those structures, scaled to their own lattices. They're at 0 K, with one defect in a small periodic cell. Each migration barrier counts from the lowest state in its own cell, so a boundary that binds the mover can have a higher one than the crystal and still carry more. A migration barrier leaves out the cost of forming the defect. No antisites were sought. Too few measurements could be compared to pass or fail our migration barriers in conducting compounds. The mean error of r²SCAN was 1.56 eV for 3 loosely measured activation energies of guests in films of TiN (205% of their size, with all of ours too high). Such measurements disagree widely, and a film may have open gaps between its grains."], "members": [{"member": "the N interstitial", "r²SCAN": 2.21, "PBEsol": 2.02, "RPBE": 2.06}, {"member": "O as an interstitial, or on a site beside an interstitial N atom", "r²SCAN": 4.5, "PBEsol": 4.1, "RPBE": 4.16}, {"member": "Cu as an interstitial", "r²SCAN": 3.91, "PBEsol": 4.11, "RPBE": 3.7}, {"member": "the Ta interstitial", "r²SCAN": 3.58, "PBEsol": 3.52, "RPBE": 3.47}], "agreement": {"margin": 0.05, "all methods": {"on_each_member's_sign": {"agree": 4, "disagree": 0}, "on_each_pair's_order": {"agree": 5, "disagree": 0, "too_close_to_tell": 1}}, "PBEsol against r²SCAN": {"on_each_member's_sign": {"agree": 4, "disagree": 0}, "on_each_pair's_order": {"agree": 5, "disagree": 0, "too_close_to_tell": 1}, "mean_difference": -0.113, "mean_absolute_difference_as_percent_of_the_mean_size": 6.0, "mean_absolute_difference_in_changes_between_members_as_percent_of_their_mean_size": 26.8}, "RPBE against r²SCAN": {"on_each_member's_sign": {"agree": 4, "disagree": 0}, "on_each_pair's_order": {"agree": 6, "disagree": 0}, "mean_difference": -0.202, "mean_absolute_difference_as_percent_of_the_mean_size": 5.7, "mean_absolute_difference_in_changes_between_members_as_percent_of_their_mean_size": 10.4}}}, {"quantity": "segregation energy of the lowest state, in eV (negative where it's bound)", "methods_and_checks": ["r²SCAN forms and saddles in the DFT code, from a learned potential's search, with the other methods as single points on those structures, scaled to their own lattices. They're at 0 K, with one defect in a small periodic cell. Each migration barrier counts from the lowest state in its own cell, so a boundary that binds the mover can have a higher one than the crystal and still carry more. A migration barrier leaves out the cost of forming the defect. No antisites were sought. Too few measurements could be compared to pass or fail our migration barriers in conducting compounds. The mean error of r²SCAN was 1.56 eV for 3 loosely measured activation energies of guests in films of TiN (205% of their size, with all of ours too high). Such measurements disagree widely, and a film may have open gaps between its grains."], "members": [{"member": "the N interstitial", "r²SCAN": 0.14, "PBEsol": 0.12, "RPBE": 0.13}, {"member": "O as an interstitial, or on a site beside an interstitial N atom", "r²SCAN": 0.12, "PBEsol": 0.12, "RPBE": 0.11}, {"member": "Cu as an interstitial", "note": "For Cu as an interstitial, in the perfect crystal: its route in any direction passes a form with an atom on another element's site, and such routes weren't sought systematically.", "r²SCAN": -0.03, "PBEsol": -0.05, "RPBE": -0.05}, {"member": "the Ta interstitial", "r²SCAN": -1.23, "PBEsol": -1.43, "RPBE": -1.2}], "agreement": {"margin": 0.05, "all methods": {"on_each_member's_sign": {"agree": 3, "disagree": 0, "too_close_to_tell": 1}, "on_each_pair's_order": {"agree": 5, "disagree": 0, "too_close_to_tell": 1}}, "PBEsol against r²SCAN": {"on_each_member's_sign": {"agree": 3, "disagree": 0, "too_close_to_tell": 1}, "on_each_pair's_order": {"agree": 5, "disagree": 0, "too_close_to_tell": 1}, "mean_difference": -0.06, "mean_absolute_difference_as_percent_of_the_mean_size": 15.8, "mean_absolute_difference_in_changes_between_members_as_percent_of_their_mean_size": 14.1}, "RPBE against r²SCAN": {"on_each_member's_sign": {"agree": 3, "disagree": 0, "too_close_to_tell": 1}, "on_each_pair's_order": {"agree": 5, "disagree": 0, "too_close_to_tell": 1}, "mean_difference": -0.0025, "mean_absolute_difference_as_percent_of_the_mean_size": 4.6, "mean_absolute_difference_in_changes_between_members_as_percent_of_their_mean_size": 3.5}}}, {"quantity": "migration barrier in the easiest direction less the perfect crystal's, in eV", "methods_and_checks": ["r²SCAN forms and saddles in the DFT code, from a learned potential's search, with the other methods as single points on those structures, scaled to their own lattices. They're at 0 K, with one defect in a small periodic cell. Each migration barrier counts from the lowest state in its own cell, so a boundary that binds the mover can have a higher one than the crystal and still carry more. A migration barrier leaves out the cost of forming the defect. No antisites were sought. Too few measurements could be compared to pass or fail our migration barriers in conducting compounds. The mean error of r²SCAN was 1.56 eV for 3 loosely measured activation energies of guests in films of TiN (205% of their size, with all of ours too high). Such measurements disagree widely, and a film may have open gaps between its grains."], "members": [{"member": "the N interstitial", "r²SCAN": -0.49, "PBEsol": -0.2, "RPBE": -0.36}, {"member": "O as an interstitial, or on a site beside an interstitial N atom", "r²SCAN": 0.24, "PBEsol": 0.5, "RPBE": 0.39}, {"member": "Cu as an interstitial", "note": "For Cu as an interstitial, in the perfect crystal: its route in any direction passes a form with an atom on another element's site, and such routes weren't sought systematically.", "r²SCAN": -0.41, "PBEsol": -0.09, "RPBE": -0.08}, {"member": "the Ta interstitial", "r²SCAN": 3.28, "PBEsol": 3.31, "RPBE": 3.18}], "agreement": {"margin": 0.05, "all methods": {"on_each_member's_sign": {"agree": 4, "disagree": 0}, "on_each_pair's_order": {"agree": 6, "disagree": 0}}, "PBEsol against r²SCAN": {"on_each_member's_sign": {"agree": 4, "disagree": 0}, "on_each_pair's_order": {"agree": 6, "disagree": 0}, "mean_difference": 0.225, "mean_absolute_difference_as_percent_of_the_mean_size": 20.4, "mean_absolute_difference_in_changes_between_members_as_percent_of_their_mean_size": 7.5}, "RPBE against r²SCAN": {"on_each_member's_sign": {"agree": 4, "disagree": 0}, "on_each_pair's_order": {"agree": 6, "disagree": 0}, "mean_difference": 0.128, "mean_absolute_difference_as_percent_of_the_mean_size": 16.1, "mean_absolute_difference_in_changes_between_members_as_percent_of_their_mean_size": 11.0}}}, {"quantity": "activation energy of that mover's dilute flux in the easiest direction less the perfect crystal's, in eV (with the segregation energy counted)", "methods_and_checks": ["r²SCAN forms and saddles in the DFT code, from a learned potential's search, with the other methods as single points on those structures, scaled to their own lattices. They're at 0 K, with one defect in a small periodic cell. Each migration barrier counts from the lowest state in its own cell, so a boundary that binds the mover can have a higher one than the crystal and still carry more. A migration barrier leaves out the cost of forming the defect. No antisites were sought. Too few measurements could be compared to pass or fail our migration barriers in conducting compounds. The mean error of r²SCAN was 1.56 eV for 3 loosely measured activation energies of guests in films of TiN (205% of their size, with all of ours too high). Such measurements disagree widely, and a film may have open gaps between its grains."], "members": [{"member": "the N interstitial", "r²SCAN": -0.35, "PBEsol": -0.08, "RPBE": -0.23}, {"member": "O as an interstitial, or on a site beside an interstitial N atom", "r²SCAN": 0.36, "PBEsol": 0.62, "RPBE": 0.5}, {"member": "Cu as an interstitial", "note": "For Cu as an interstitial, in the perfect crystal: its route in any direction passes a form with an atom on another element's site, and such routes weren't sought systematically.", "r²SCAN": -0.44, "PBEsol": -0.14, "RPBE": -0.12}, {"member": "the Ta interstitial", "r²SCAN": 2.06, "PBEsol": 1.89, "RPBE": 1.98}], "agreement": {"margin": 0.05, "all methods": {"on_each_member's_sign": {"agree": 4, "disagree": 0}, "on_each_pair's_order": {"agree": 5, "disagree": 1}}, "PBEsol against r²SCAN": {"on_each_member's_sign": {"agree": 4, "disagree": 0}, "on_each_pair's_order": {"agree": 6, "disagree": 0}, "mean_difference": 0.165, "mean_absolute_difference_as_percent_of_the_mean_size": 31.2, "mean_absolute_difference_in_changes_between_members_as_percent_of_their_mean_size": 17.3}, "RPBE against r²SCAN": {"on_each_member's_sign": {"agree": 4, "disagree": 0}, "on_each_pair's_order": {"agree": 5, "disagree": 1}, "mean_difference": 0.125, "mean_absolute_difference_as_percent_of_the_mean_size": 20.6, "mean_absolute_difference_in_changes_between_members_as_percent_of_their_mean_size": 14.9}}}]}